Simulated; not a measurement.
{"formula": "Li2PbZnO4", "space_group": "P2/m", "property": "band gap", "method": {"name": "HSE06, without phonons or spin–orbit coupling, but for the values that name the coupling", "program": "dft", "known_error": "In our tests on 31 oxides and halides of Zn, Cd, Ga, In, Ge, Sn or Sb, HSE06's gap was nearly always narrower than the measured one, by 0.55 eV on average."}, "notes": ["The change that spin–orbit coupling makes to the gap is from HSE06 made self-consistent with it.", "Coordinates of k are in the reciprocal axes of the conventional cell."], "values": {"band_gap_eV": 2.6, "gap_type": "direct", "valence_top_at": "Γ", "conduction_bottom_at": "Γ", "least_direct_gap_eV": 2.6, "band_gap_with_spin_orbit_eV": 2.63, "least_direct_gap_with_spin_orbit_eV": 2.63}, "structure": {"cell": {"a": 5.346, "b": 3.178, "c": 5.249, "beta": 108.6}, "sites": [["Li", "1a", 0, 0, 0], ["Li", "1e", 0.5, 0.5, 0], ["Zn", "1f", 0, 0.5, 0.5], ["Pb", "1g", 0.5, 0, 0.5], ["O", "2m", 0.2409, 0, 0.7327], ["O", "2n", 0.2508, 0.5, 0.2513]], "relaxed_in": "r²SCAN", "starting_structure": "a guess, made by putting other elements into a structure that a learned potential had relaxed, and scaling its cell"}, "ground_state": {"method": "r²SCAN", "program": "dft", "energy_above_hull_meV_per_atom": 45, "band_gap_eV": 1.53, "band_gap_with_spin_orbit_eV": 1.55, "magnetic_order": "none"}, "notes_on_the_results": {"notes": ["The valence bands are as high at the zone-boundary point k = (0.5, 0.5, −0.5), to within 0.01 eV."]}, "run_times": {"this_property": ["HSE06 single point with band energies, 2 runs (8 atoms): 7 s (48 k-points, bands at 1 k-point) and 21 s (120 k-points, bands at 3 k-points) on 16 vCPUs.", "HSE06+SOC single point with band energies (8 atoms, 48 k-points, bands at 1 k-point): 20 s on 16 vCPUs (Intel Xeon).", "Together these used 13 vCPU-minutes."]}}